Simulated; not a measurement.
{"formula": "LaYV2O8", "space_group": "I-4m2", "property": "phonon spectrum", "method": {"name": "harmonic phonons by finite displacements in r²SCAN", "program": "The DFT code for the forces and phonopy 4.13 for the dynamical matrices, with our own scripts for the force constants, their interpolation and the sums", "known_error": "In our tests of r²SCAN on insulators without moments, the highest optical frequency at Γ, without any longitudinal shift, was typically 1.3% from the measured one (91 crystals) and the entropy at 298 K 1.2% (62), with nine in ten within about 6 and 4%, but one soft polar mode was 30% too low. Those tests had phonopy's usual interpolation, and not this one, which hasn't been tested against measurement. It's least sure for the softest sound waves, which it can make too stiff or too soft, and so for the displacements, above all in layers, chains or molecules."}, "notes": ["The force constants are from frozen waves at 4 distinct wavevectors, on a superlattice that is at least 12 Å across.", "The LO–TO splitting is from Born charges and ε∞ found by perturbation theory with r²SCAN.", "The optical frequencies at Γ are without the shift of the longitudinal modes.", "The sums over the modes are given whether or not the crystal survives to each temperature, and leave out anharmonicity and thermal expansion.", "An instability between the calculated wavevectors could be missed, as could a weak one to a uniform strain.", "The Debye temperature is that of a Debye spectrum with the same mean frequency, and can lie far from the usual one, which rests on the sound waves.", "Wavevectors q are in the reciprocal axes of the conventional cell.", "The remaining notes are on the crystal's structure and ground state.", "In our tests on thirteen oxides of pentavalent V, the gap in r²SCAN was from 13% narrower than the measured one to 30% wider, and more often wider."], "structure": {"cell": {"a": 7.304, "c": 6.412}, "sites": [["La", "2a", 0, 0, 0], ["Y", "2c", 0, 0.5, 0.25], ["V", "2b", 0, 0, 0.5], ["V", "2d", 0, 0.5, 0.75], ["O", "8i", 0.1848, 0, 0.6645], ["O", "8i", 0.3242, 0, 0.0747]], "relaxed_in": "r²SCAN", "starting_structure": "a guess, made by putting other elements into another crystal's structure, and relaxing or resizing it with learned potentials"}, "values": {"has_imaginary_modes": false, "highest_frequency_cm-1": 953, "optical_frequencies_at_gamma_cm-1": [80, 122, 122, 138, 150, 150, 171, 174, 174, 206, 237, 237, 256, 256, 258, 264, 305, 305, 340, 378, 382, 382, 430, 451, 485, 779, 779, 795, 818, 824, 824, 870, 907], "highest_longitudinal_frequency_at_gamma_cm-1": 953, "frequencies_at_zone_boundary_cm-1": {"q = (0, 0, 1)": [41, 41, 102, 113, 135, 135, 148, 157, 157, 174, 174, 183, 208, 248, 248, 255, 255, 256, 278, 299, 299, 300, 367, 367, 403, 407, 461, 496, 772, 772, 837, 837, 865, 866, 898, 900], "q = (1/2, 0, 1/2)": [69, 97, 109, 118, 127, 129, 134, 159, 181, 186, 187, 198, 216, 239, 244, 255, 266, 272, 284, 310, 320, 325, 351, 361, 394, 407, 441, 505, 782, 789, 789, 818, 834, 869, 901, 944], "q = (1/2, 1/2, 0)": [83, 90, 115, 127, 130, 142, 147, 151, 154, 173, 177, 190, 204, 230, 249, 251, 254, 254, 291, 308, 321, 323, 348, 351, 424, 425, 437, 480, 793, 793, 816, 821, 862, 877, 903, 904]}, "dispersion_cm-1": {"(ζ, 0, 0)": {"ζ = 0": [0, 0, 0, 80, 122, 122, 138, 150, 150, 171, 174, 206, 211, 237, 241, 256, 258, 264, 290, 305, 305, 340, 378, 382, 382, 430, 451, 485, 779, 795, 818, 823, 824, 870, 907, 922], "ζ = 1/2*": [34, 70, 113, 115, 132, 134, 142, 144, 158, 164, 179, 199, 210, 235, 241, 252, 254, 263, 277, 303, 320, 321, 349, 376, 399, 432, 444, 489, 778, 795, 818, 831, 850, 868, 902, 911], "ζ = 1": [41, 41, 102, 113, 135, 135, 148, 157, 157, 174, 174, 183, 208, 248, 248, 255, 255, 256, 278, 299, 299, 300, 367, 367, 403, 407, 461, 496, 772, 772, 837, 837, 865, 866, 898, 900]}, "(ζ, ζ, 0)": {"ζ = 0": [0, 0, 0, 80, 122, 122, 138, 150, 150, 171, 174, 206, 211, 237, 241, 256, 258, 264, 290, 305, 305, 340, 378, 382, 382, 430, 451, 485, 779, 795, 818, 823, 824, 870, 907, 922], "ζ = 1/4*": [50, 68, 87, 99, 121, 129, 144, 150, 155, 166, 179, 205, 206, 233, 242, 248, 265, 270, 279, 308, 310, 329, 366, 369, 395, 434, 445, 483, 784, 796, 817, 824, 841, 871, 904, 917], "ζ = 1/2": [83, 90, 115, 127, 130, 142, 147, 151, 154, 173, 177, 190, 204, 230, 249, 251, 254, 254, 291, 308, 321, 323, 348, 351, 424, 425, 437, 480, 793, 793, 816, 821, 862, 877, 903, 904]}, "(0, 0, ζ)": {"ζ = 0": [0, 0, 0, 80, 122, 122, 138, 150, 150, 171, 174, 174, 237, 237, 240, 256, 256, 264, 305, 305, 340, 344, 378, 382, 382, 435, 451, 485, 779, 779, 806, 824, 824, 870, 907, 953], "ζ = 1/2*": [73, 73, 97, 97, 101, 132, 132, 162, 185, 188, 189, 189, 210, 244, 244, 272, 272, 279, 279, 314, 314, 320, 351, 351, 384, 408, 442, 517, 788, 788, 789, 820, 820, 870, 905, 948], "ζ = 1": [41, 41, 102, 113, 135, 135, 148, 157, 157, 174, 174, 183, 208, 248, 248, 255, 255, 256, 278, 299, 299, 300, 367, 367, 403, 407, 461, 496, 772, 772, 837, 837, 865, 866, 898, 900]}}, "density_of_states": {"bin_width_cm-1": 50, "percent_of_modes": [1, 5, 14, 13, 9, 11, 9, 6, 6, 2, 1, 0, 0, 0, 0, 7, 6, 5, 4, 0]}, "mean_frequency_cm-1": 377, "mean_frequency_by_element_cm-1": {"La": 148, "Y": 164, "V": 427, "O": 420}, "debye_temperature_of_the_mean_frequency_K": 723, "widest_gap_cm-1": 255, "branch_groups": [{"branches": 27, "range_cm-1": [0, 461], "kinetic_energy_percent": {"O": 64, "V": 14, "La": 11, "Y": 11}}, {"branches": 1, "range_cm-1": [480, 517], "kinetic_energy_percent": {"O": 75, "V": 23}}, {"branches": 8, "range_cm-1": [772, 953], "kinetic_energy_percent": {"O": 75, "V": 24}}], "zero_point_energy_meV_per_atom": 70.1, "vibrational_free_energy_meV_per_atom": {"50 K": 70, "100 K": 68, "200 K": 58, "298 K": 41, "600 K": -48, "1000 K": -220}, "vibrational_entropy_J_per_K_mol_atoms": {"50 K": 1.3, "100 K": 5.2, "200 K": 13.6, "298 K": 20.4, "600 K": 35.0, "1000 K": 47.0}, "isochoric_heat_capacity_J_per_K_mol_atoms": {"50 K": 3.1, "100 K": 8.7, "200 K": 15.3, "298 K": 18.7, "600 K": 22.7, "1000 K": 24.1}, "isochoric_specific_heat_at_298_K_J_per_g_K": 0.489, "mean_on_site_force_constant_N_per_m": {"La": 227, "Y": 167, "V": 807, "O": 233}, "rms_displacement_along_one_axis_at_298_K_Å": {"La": 0.071, "Y": 0.075, "V": 0.071, "O": 0.102}, "rms_displacement_along_one_axis_at_0_K_Å": {"La": 0.032, "Y": 0.037, "V": 0.038, "O": 0.062}, "rms_displacement_by_axis_at_298_K_Å": {"La": {"c": 0.06, "perpendicular to c": 0.076}, "Y": {"c": 0.067, "perpendicular to c": 0.079}, "V": {"c": 0.058, "perpendicular to c": 0.076}, "O": {"c": 0.088, "perpendicular to c": 0.108}}}, "ground_state": {"method": "r²SCAN", "program": "dft", "energy_above_hull_meV_per_atom": 18, "magnetic_order": "none"}, "notes_on_the_results": {"notes": ["For the interpolation, each force constant, apart from the dipoles' part, which is summed by Ewald's method, is shared among its pair's periodic images, with weights that fall as the seventh power of their distance, and the shares are then adjusted to meet Born and Huang's conditions of rotational invariance and zero stress. That leaves the modes at the superlattice's own wavevectors as they were calculated.", "The zone's boundary is listed only where a wave doubles the cell. The softest mode there has 38% of its kinetic energy on La, 23% on O, 21% on V and 18% on Y, and moves the atoms mostly perpendicular to c.", "The dispersion's lines are in the reciprocal axes of the conventional cell, and run from Γ up to the wave that doubles the primitive cell. A point with * is interpolated, which is least sure for the lowest branches, and can make a real mode imaginary, or an imaginary one real. At ζ = 0 the longitudinal modes have their shift for that direction."]}, "run_times": {"this_property": ["r²SCAN single point, 17 runs (12 atoms, 128 k-points): 13 to 38 s each on 4 vCPUs (AMD EPYC), summing to 7.6 min.", "r²SCAN single point, 38 runs (24 atoms, 64 k-points): 10 to 22 s each on 16 vCPUs, summing to 10 min.", "r²SCAN DFPT permittivity and Born charges with their ground state (12 atoms, 4×4×4 k-mesh, further k-points of its own for the field's response): 8 s on 16 vCPUs (AMD EPYC).", "phonopy, phonon spectrum and thermal properties from given force constants (12 atoms): 3 s on 4 vCPUs (AMD EPYC).", "phonopy, phonon spectrum and thermal properties from given force constants (12 atoms): 27 s on 1 vCPU (Intel Xeon).", "phonopy, phonon density of states from given force constants (12 atoms): 11 s on 1 vCPU (Intel Xeon).", "phonopy, phonon dispersion from given force constants (12 atoms): 1 s on 1 vCPU (Intel Xeon).", "Together these used 3.3 vCPU-hours."]}}